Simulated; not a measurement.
{"material": "Imma SiB₃(100) on P4₂/mnm FeGa₃(001)", "family": "junctions of semiconductors and insulators", "design": {"substrate": "FeGa3", "film": "SiB3", "fit": 1}, "method": "One abrupt interface between two stoichiometric slabs in vacuum, at 0 K, with the film strained to the substrate. Indices are on the axes of each space group's standard setting. Each crystal was relaxed beforehand in r²SCAN+rVV10 in VASP. The learned potential PET-MAD ranked its faces and endings, and with D3 chose the arrangement, and but for magnetic metals and some other magnets set the film's thinning and inner displacements and each slab's far face, which DFT holds as they are. r²SCAN+rVV10 in our DFT code (PAW, 480 eV, dipole correction) relaxed up to 6 Å on each side of the interface, and the same atoms of each slab alone, for up to three pairs of endings. The values are those of the pair with the highest work of separation less the cost of its two cuts, which is the potential's less what the bare slabs gain in DFT. Band edges are those of the unstrained bulk crystals in HSE06, plus any spin–orbit shift from r²SCAN in VASP, lined up by the atoms' potentials in each slab's middle, and followed to the interface along any field there.", "check_against_measurements": {"summary": "The valence offsets were compared with published measurements on 103 pairs, whatever face was measured, and the conduction offsets on 40, many of them derived from measured gaps. They were 0.91 and 0.93 eV off (root mean square). Half of the valence offsets were within 0.38 eV, but 19 missed by over 1 eV, and the worst by 3.9 eV. Sorted afterwards, those with a face that is said to be made neutral by a partly filled plane, or with a warning of a field, did no better than predicting no change, and those with a gap of over 6 eV were about 1.2 eV off. The work and the dipole are unchecked. About a fifth of the library was added after this comparison: most of its magnets, ordered alloys and semimetals, every crystal of over 24 atoms, and those with Pr, Nd or a noble gas.", "properties": {"valence offset": {"bar": "missed, with a mean error in a change of 0.92 eV, against a bar of 0.35 and 1.76 for predicting no change", "least_change_taken_as_resolved": "0.95 eV"}, "conduction offset": {"bar": "missed, with a mean error in a change of 0.70 eV, against a bar of 0.35 and 1.42 for predicting no change", "least_change_taken_as_resolved": "0.95 eV"}}}, "known_limit": "Our DFT code often warns that a k-mesh, which is shifted off Γ, lacks the crystal's symmetry. For 107 bulk crystals with that warning, the HSE06 gaps were within 0.1 eV of VASP's. Its effect on the slabs is untested.", "warnings": ["Only those faces of SiB₃ that have small cells were tried, so it may have one of lower energy.", "Nothing tests how far the two crystals would react in time, or whether this interface could be grown. Other faces, endings or oxygen contents can give very different values."], "caution": "Some of these results are doubtful; see the notes after them.", "substrate": {"formula": "FeGa3", "space_group": "P4_2/mnm", "lattice_lengths_A": [6.168, 6.168, 6.461], "face": "(001)", "cells_in_the_ending": 1, "outer_planes_before_relaxing": "Ga₂, Fe₂Ga₂ at 1.7 Å (the cut goes through a plane of Ga₄, and leaves it partly filled, with Ga₂)", "on_the_relaxed_bare_face": "each element's outermost atom lies at a depth of 0.0 Å for Ga and 1.3 Å for Fe", "hse06_gap_eV": 0.92, "r2scan_rvv10_gap_without_spin_orbit_coupling_eV": 0.58, "spin_orbit_coupling_included": true, "bare_ionisation_energy_eV": 4.7, "bare_electron_affinity_eV": 3.78}, "film": {"formula": "SiB3", "space_group": "Imma", "lattice_lengths_A": [8.352, 12.542, 6.2], "face": "(100)", "cells_in_the_ending": 1, "outer_planes_before_relaxing": "Si₂, B₄ at 0.5 Å, B₄ at 1.0 Å, Si₄B₈ at 1.9 Å", "on_the_relaxed_bare_face": "each element's outermost atom lies at a depth of 0.0 Å for Si and 0.7 Å for B", "note": "The lattice lengths are the unstrained crystal's, and the bare levels the strained film's.", "hse06_gap_eV": 2.19, "r2scan_rvv10_gap_without_spin_orbit_coupling_eV": 1.53, "spin_orbit_coupling_included": false, "bare_ionisation_energy_eV": 6.38, "bare_electron_affinity_eV": 4.19}, "fit": "1 cell of SiB₃(100) on 2 of FeGa₃(001), with [001] along [100], in 76.1 Å² and 304 atoms; the film is strained by −0.5% and −1.7% in the plane and +0.5% along its normal", "values": {"valence_offset_eV": -0.75, "conduction_offset_eV": 0.52, "work_of_separation_J_per_m2": 3.22, "shortest_distance_across_A": 2.04, "interface_dipole_eV": 0.92, "alignment": "straddling (type I), with the lower conduction edge in FeGa₃ and the higher valence edge in FeGa₃"}, "standard_errors": {}, "definitions": {"valence_offset_eV": "The film's valence edge less the substrate's.", "conduction_offset_eV": "The film's conduction edge less the substrate's.", "work_of_separation_J_per_m2": "The energy to part the interface into two relaxed slabs, with the film still strained.", "shortest_distance_across_A": "The shortest distance between an atom of the substrate and one of the film.", "interface_dipole_eV": "How far joining raises the film's levels against the substrate's, from where a common vacuum level puts them."}, "search": ["the learned potential PET-MAD, with D3's dispersion, relaxed 40 placings of 4 pairs of endings, and has a work of separation of 3.33 J/m² for this one", "FeGa₃ ends, before relaxing and in one cell of its face, in Ga₂, Fe₂Ga₂ at 1.7 Å (the cut goes through a plane of Ga₄, and leaves it partly filled, with Ga₂)", "SiB₃ ends, before relaxing and in one cell of its face, in Si₂, B₄ at 0.5 Å, B₄ at 1.0 Å, Si₄B₈ at 1.9 Å"], "other_endings": ["in the same DFT with FeGa₃ ending in another arrangement of the same planes, which ranks 0.26 J/m² behind: valence offset −1.07 eV, conduction offset +0.20 eV, dipole +0.49 eV and work of separation 3.00 J/m², with a bare ionisation energy of 4.82 eV for FeGa₃ and B–Ga nearest across (its joined cell's furthest atom, of Ga, moved 1.38 Å; less sure, for next to no gap in the joined cell, states deep in a bare slab's gap and a rearranged joined cell)", "in the same DFT with SiB₃ ending in Si, Si at 0.3 Å, B₄ at 0.8 Å, B₄ at 1.3 Å (the cut goes through a plane of Si₂, and leaves it partly filled, with Si), which ranks 0.40 J/m² behind: valence offset −0.72 eV, conduction offset +0.55 eV, dipole +0.51 eV and work of separation 2.89 J/m², with a bare ionisation energy of 5.93 eV for SiB₃ and B–Ga nearest across (its joined cell's furthest atom, of Ga, moved 3.13 Å; less sure, for states deep in a bare slab's gap and a rearranged joined cell)"], "bonding": "shortest distance across 2.04 Å (B–Ga, the film's atom first); contacts within 1.17 times their covalent radii and 0.7 Å of both atoms' shortest: B–Ga 5.3 per nm² at 2.04–2.17 Å, Si–Fe 2.6 per nm² at 2.23 Å, Si–Ga 5.3 per nm² at 2.55–2.58 Å", "structure": {"cell_A": [[6.168, 0.0, 0.0], [0.0, 12.335, 0.0], [0.0, 0.0, 61.44]], "symbols": "Ga Ga Fe Fe Ga Ga Ga Ga Ga Ga Fe Fe Ga Ga Ga Ga Ga Ga Fe Fe Ga Ga Ga Ga Ga Ga Fe Fe Ga Ga Ga Ga Ga Ga Fe Fe Ga Ga Ga Ga Ga Ga Fe Fe Ga Ga Ga Ga Ga Ga Fe Fe Ga Ga Ga Ga Ga Ga Fe Fe Ga Ga Ga Ga Ga Ga Fe Fe Ga Ga Ga Ga Ga Ga Fe Fe Ga Ga Ga Ga Ga Ga Fe Fe Ga Ga Ga Ga Ga Ga Fe Fe Ga Ga Ga Ga Ga Ga Fe Fe Ga Ga Ga Ga Ga Ga Fe Fe Ga Ga Ga Ga Si Si B B B B B B B B Si Si Si Si B B B B B B B B B B B B B B B B Si Si Si Si B B B B B B B B Si Si Si Si B B B B B B B B B B B B B B B B Si Si Si Si B B B B B B B B Si Si Si Si B B B B B B B B B B B B B B B B Si Si Si Si B B B B B B B B Si Si Si Si B B B B B B B B B B B B B B B B Si Si Si Si B B B B B B B B Si Si Si Si B B B B B B B B B B B B B B B B Si Si Si Si B B B B B B B B Si Si Si Si B B B B B B B B B B B B B B B B Si Si", "substrate_atoms": 112, "positions_from_the_learned_potential_A": [[4.3, 3.47, 6.99], [5.2, 1.05, 6.89], [5.19, 5.21, 8.21], [0.89, 0.9, 8.35], [0.48, 3.2, 8.07], [3.0, 12.29, 8.02], [0.97, 5.2, 9.78], [5.19, 0.99, 9.8], [4.06, 4.05, 9.91], [2.16, 2.09, 9.92], [4.05, 2.12, 11.48], [2.13, 4.04, 11.49], [0.0, 3.09, 11.46], [3.09, 12.33, 11.46], [2.13, 2.13, 13.02], [4.04, 4.04, 13.02], [5.21, 0.96, 13.19], [0.96, 5.21, 13.19], [5.2, 5.2, 14.72], [0.97, 0.97, 14.72], [0.0, 3.08, 14.72], [3.08, 0.0, 14.72], [0.96, 5.21, 16.25], [5.21, 0.96, 16.25], [4.04, 4.04, 16.42], [2.13, 2.13, 16.42], [4.05, 2.12, 17.95], [2.12, 4.05, 17.95], [0.0, 3.08, 17.95], [3.08, 0.0, 17.95], [2.13, 2.13, 19.48], [4.04, 4.04, 19.48], [5.21, 0.96, 19.65], [0.96, 5.21, 19.65], [5.2, 5.2, 21.18], [0.97, 0.97, 21.18], [0.0, 3.08, 21.18], [3.08, 0.0, 21.18], [0.96, 5.21, 22.71], [5.21, 0.96, 22.71], [4.04, 4.04, 22.88], [2.13, 2.13, 22.88], [4.04, 2.13, 24.41], [2.13, 4.03, 24.4], [0.01, 3.09, 24.4], [3.05, 0.01, 24.46], [2.06, 2.18, 26.05], [4.11, 4.05, 25.91], [5.29, 1.09, 26.07], [1.03, 5.07, 26.19], [5.26, 5.32, 27.51], [0.95, 0.86, 27.69], [0.46, 3.18, 28.36], [3.14, 0.12, 27.65], [5.35, 0.6, 29.37], [4.12, 3.89, 28.8], [4.3, 9.63, 6.99], [5.2, 7.21, 6.89], [5.19, 11.38, 8.21], [0.89, 7.07, 8.35], [0.48, 9.37, 8.07], [3.0, 6.12, 8.02], [0.97, 11.36, 9.78], [5.19, 7.16, 9.8], [4.06, 10.21, 9.91], [2.16, 8.25, 9.92], [4.05, 8.29, 11.48], [2.13, 10.21, 11.49], [0.0, 9.26, 11.46], [3.09, 6.16, 11.46], [2.13, 8.29, 13.02], [4.04, 10.21, 13.02], [5.21, 7.13, 13.19], [0.96, 11.38, 13.19], [5.2, 11.37, 14.72], [0.97, 7.13, 14.72], [0.0, 9.25, 14.72], [3.08, 6.17, 14.72], [0.96, 11.38, 16.25], [5.21, 7.13, 16.25], [4.04, 10.21, 16.42], [2.13, 8.29, 16.42], [4.05, 8.29, 17.95], [2.12, 10.22, 17.95], [0.0, 9.25, 17.95], [3.08, 6.17, 17.95], [2.13, 8.29, 19.48], [4.04, 10.21, 19.48], [5.21, 7.13, 19.65], [0.96, 11.38, 19.65], [5.2, 11.37, 21.18], [0.97, 7.13, 21.18], [0.0, 9.25, 21.18], [3.08, 6.17, 21.18], [0.96, 11.38, 22.71], [5.21, 7.13, 22.71], [4.04, 10.21, 22.88], [2.13, 8.29, 22.88], [4.04, 8.3, 24.41], [2.13, 10.2, 24.4], [0.01, 9.26, 24.4], [3.05, 6.18, 24.46], [2.06, 8.35, 26.06], [4.1, 10.22, 25.91], [5.29, 7.25, 26.07], [1.03, 11.23, 26.2], [5.26, 11.5, 27.5], [0.95, 7.02, 27.7], [0.46, 9.34, 28.36], [3.15, 6.29, 27.64], [5.34, 6.78, 29.37], [4.13, 10.07, 28.8], [4.23, 6.76, 54.55], [5.93, 0.59, 54.53], [5.84, 9.79, 53.99], [4.28, 3.62, 53.99], [4.25, 9.91, 53.99], [5.87, 3.74, 53.98], [4.95, 8.38, 53.59], [5.17, 2.22, 53.59], [5.15, 11.31, 53.6], [4.97, 5.15, 53.6], [1.95, 11.82, 52.7], [1.98, 7.89, 52.69], [1.97, 1.73, 52.68], [2.0, 5.65, 52.71], [0.35, 10.68, 52.69], [3.58, 9.03, 52.69], [0.37, 2.86, 52.68], [3.6, 4.51, 52.69], [3.66, 10.86, 52.71], [0.28, 8.84, 52.71], [3.68, 2.67, 52.71], [0.3, 4.7, 52.71], [5.09, 11.27, 51.76], [5.02, 5.1, 51.76], [5.01, 8.44, 51.76], [5.11, 2.28, 51.76], [4.1, 9.9, 51.24], [6.02, 3.73, 51.24], [6.01, 9.81, 51.25], [4.11, 3.64, 51.25], [5.45, 0.6, 50.69], [4.67, 6.77, 50.69], [1.58, 0.6, 50.42], [2.37, 6.77, 50.42], [2.94, 3.66, 49.97], [1.01, 9.83, 49.97], [1.01, 3.72, 49.97], [2.93, 9.88, 49.97], [1.96, 2.29, 49.42], [1.99, 8.46, 49.42], [1.99, 5.08, 49.42], [1.96, 11.25, 49.42], [5.07, 5.58, 48.51], [5.04, 1.79, 48.5], [5.07, 7.96, 48.5], [5.05, 11.75, 48.51], [3.39, 4.54, 48.51], [0.56, 2.83, 48.51], [3.38, 9.0, 48.51], [0.56, 10.71, 48.5], [0.59, 4.61, 48.51], [3.35, 2.76, 48.51], [0.6, 8.93, 48.51], [3.36, 10.78, 48.51], [1.99, 5.09, 47.58], [1.96, 11.25, 47.58], [1.96, 2.29, 47.58], [1.99, 8.46, 47.58], [1.02, 3.71, 47.04], [2.93, 9.88, 47.04], [2.93, 3.66, 47.04], [1.01, 9.83, 47.04], [2.37, 6.77, 46.55], [1.58, 0.6, 46.55], [4.67, 6.77, 46.26], [5.45, 0.6, 46.26], [6.02, 9.83, 45.78], [4.1, 3.66, 45.78], [4.1, 9.88, 45.78], [6.02, 3.71, 45.78], [5.04, 8.46, 45.23], [5.08, 2.29, 45.23], [5.07, 11.25, 45.24], [5.04, 5.08, 45.23], [1.99, 11.75, 44.31], [1.96, 7.96, 44.3], [1.99, 1.79, 44.3], [1.96, 5.58, 44.31], [0.3, 10.71, 44.31], [3.65, 9.0, 44.31], [0.3, 2.84, 44.31], [3.65, 4.54, 44.31], [3.68, 10.78, 44.31], [0.27, 8.93, 44.31], [3.68, 2.76, 44.31], [0.27, 4.61, 44.31], [5.08, 11.25, 43.38], [5.04, 5.09, 43.38], [5.04, 8.45, 43.38], [5.07, 2.29, 43.38], [4.1, 9.88, 42.84], [6.02, 3.71, 42.84], [6.02, 9.83, 42.84], [4.1, 3.66, 42.84], [5.45, 0.6, 42.35], [4.67, 6.77, 42.35], [1.58, 0.6, 42.07], [2.36, 6.77, 42.06], [2.93, 3.66, 41.58], [1.01, 9.83, 41.58], [1.01, 3.71, 41.58], [2.94, 9.88, 41.58], [1.96, 2.29, 41.04], [1.99, 8.46, 41.04], [1.99, 5.08, 41.04], [1.96, 11.25, 41.04], [5.07, 5.58, 40.11], [5.04, 1.79, 40.1], [5.07, 7.96, 40.11], [5.05, 11.75, 40.12], [3.39, 4.54, 40.11], [0.56, 2.83, 40.11], [3.38, 9.0, 40.11], [0.56, 10.71, 40.11], [0.59, 4.61, 40.11], [3.35, 2.76, 40.11], [0.6, 8.93, 40.11], [3.36, 10.78, 40.11], [1.99, 5.09, 39.18], [1.96, 11.25, 39.18], [1.96, 2.29, 39.19], [1.99, 8.46, 39.19], [1.02, 3.71, 38.64], [2.93, 9.88, 38.64], [2.93, 3.66, 38.64], [1.01, 9.83, 38.64], [2.37, 6.77, 38.15], [1.58, 0.6, 38.15], [4.67, 6.77, 37.87], [5.45, 0.6, 37.87], [6.02, 9.83, 37.38], [4.1, 3.66, 37.38], [4.1, 9.88, 37.38], [6.02, 3.71, 37.38], [5.04, 8.46, 36.84], [5.08, 2.29, 36.84], [5.07, 11.25, 36.84], [5.04, 5.08, 36.84], [1.99, 11.75, 35.92], [1.96, 7.96, 35.91], [1.99, 1.79, 35.91], [1.96, 5.58, 35.92], [0.3, 10.71, 35.91], [3.65, 9.0, 35.91], [0.3, 2.84, 35.91], [3.65, 4.54, 35.91], [3.68, 10.78, 35.91], [0.27, 8.93, 35.91], [3.68, 2.76, 35.91], [0.27, 4.61, 35.91], [5.08, 11.25, 35.0], [5.04, 5.09, 35.0], [5.04, 8.45, 34.99], [5.08, 2.29, 34.99], [4.1, 9.88, 34.45], [6.01, 3.71, 34.44], [6.01, 9.83, 34.45], [4.1, 3.67, 34.45], [5.47, 0.6, 33.97], [4.66, 6.76, 33.97], [1.6, 0.6, 33.69], [2.36, 6.77, 33.69], [2.93, 3.68, 33.2], [1.01, 9.85, 33.19], [1.01, 3.71, 33.18], [2.93, 9.88, 33.21], [1.97, 2.3, 32.68], [1.99, 8.46, 32.68], [1.98, 5.09, 32.64], [1.96, 11.26, 32.64], [5.07, 5.61, 31.77], [5.06, 1.78, 31.64], [5.07, 7.95, 31.65], [5.06, 11.78, 31.78], [3.4, 4.57, 31.74], [0.57, 2.82, 31.71], [3.4, 8.99, 31.77], [0.56, 10.73, 31.69], [0.58, 4.6, 31.7], [3.38, 2.77, 31.77], [0.59, 8.94, 31.72], [3.37, 10.78, 31.75], [2.0, 5.11, 30.82], [1.97, 11.28, 30.82], [1.98, 2.25, 30.89], [2.02, 8.42, 30.89], [1.14, 3.67, 30.29], [2.86, 9.84, 30.34], [2.86, 3.64, 30.33], [1.14, 9.81, 30.29], [1.83, 6.81, 29.77], [1.8, 0.64, 29.77]], "relaxed_positions_A": [[4.3, 3.47, 6.99], [5.2, 1.05, 6.89], [5.19, 5.21, 8.21], [0.89, 0.9, 8.35], [0.48, 3.2, 8.07], [3.0, 12.29, 8.02], [0.97, 5.2, 9.78], [5.19, 0.99, 9.8], [4.06, 4.05, 9.91], [2.16, 2.09, 9.92], [4.05, 2.12, 11.48], [2.13, 4.04, 11.49], [0.0, 3.09, 11.46], [3.09, 12.33, 11.46], [2.13, 2.13, 13.02], [4.04, 4.04, 13.02], [5.21, 0.96, 13.19], [0.96, 5.21, 13.19], [5.2, 5.2, 14.72], [0.97, 0.97, 14.72], [0.0, 3.08, 14.72], [3.08, 0.0, 14.72], [0.96, 5.21, 16.25], [5.21, 0.96, 16.25], [4.04, 4.04, 16.42], [2.13, 2.13, 16.42], [4.05, 2.12, 17.95], [2.12, 4.05, 17.95], [0.0, 3.08, 17.95], [3.08, 0.0, 17.95], [2.13, 2.13, 19.48], [4.04, 4.04, 19.48], [5.21, 0.96, 19.65], [0.96, 5.21, 19.65], [5.2, 5.2, 21.18], [0.97, 0.97, 21.18], [0.0, 3.08, 21.18], [3.08, 0.0, 21.18], [0.96, 5.21, 22.71], [5.21, 0.96, 22.71], [4.04, 4.04, 22.88], [2.13, 2.13, 22.88], [4.06, 2.13, 24.42], [2.14, 4.03, 24.39], [0.02, 3.1, 24.4], [3.05, 0.01, 24.44], [2.09, 2.15, 26.01], [4.11, 4.06, 25.92], [5.28, 1.03, 26.03], [1.05, 5.03, 26.19], [5.3, 5.32, 27.56], [0.91, 0.82, 27.63], [0.43, 3.19, 28.24], [3.13, 0.05, 27.72], [5.16, 0.99, 29.16], [4.14, 3.71, 28.8], [4.3, 9.63, 6.99], [5.2, 7.21, 6.89], [5.19, 11.38, 8.21], [0.89, 7.07, 8.35], [0.48, 9.37, 8.07], [3.0, 6.12, 8.02], [0.97, 11.36, 9.78], [5.19, 7.16, 9.8], [4.06, 10.21, 9.91], [2.16, 8.25, 9.92], [4.05, 8.29, 11.48], [2.13, 10.21, 11.49], [0.0, 9.26, 11.46], [3.09, 6.16, 11.46], [2.13, 8.29, 13.02], [4.04, 10.21, 13.02], [5.21, 7.13, 13.19], [0.96, 11.38, 13.19], [5.2, 11.37, 14.72], [0.97, 7.13, 14.72], [0.0, 9.25, 14.72], [3.08, 6.17, 14.72], [0.96, 11.38, 16.25], [5.21, 7.13, 16.25], [4.04, 10.21, 16.42], [2.13, 8.29, 16.42], [4.05, 8.29, 17.95], [2.12, 10.22, 17.95], [0.0, 9.25, 17.95], [3.08, 6.17, 17.95], [2.13, 8.29, 19.48], [4.04, 10.21, 19.48], [5.21, 7.13, 19.65], [0.96, 11.38, 19.65], [5.2, 11.37, 21.18], [0.97, 7.13, 21.18], [0.0, 9.25, 21.18], [3.08, 6.17, 21.18], [0.96, 11.38, 22.71], [5.21, 7.13, 22.71], [4.04, 10.21, 22.88], [2.13, 8.29, 22.88], [4.06, 8.29, 24.42], [2.14, 10.2, 24.39], [0.02, 9.27, 24.4], [3.05, 6.18, 24.44], [2.09, 8.32, 26.01], [4.11, 10.23, 25.92], [5.28, 7.19, 26.03], [1.05, 11.2, 26.19], [5.3, 11.5, 27.55], [0.91, 6.99, 27.64], [0.42, 9.36, 28.25], [3.13, 6.21, 27.71], [5.16, 7.16, 29.17], [4.14, 9.9, 28.8], [4.11, 6.85, 54.54], [5.81, 0.68, 54.52], [5.73, 9.88, 53.97], [4.16, 3.71, 53.98], [4.14, 10.0, 53.98], [5.75, 3.83, 53.97], [4.84, 8.47, 53.58], [5.06, 2.3, 53.58], [5.03, 11.4, 53.59], [4.86, 5.23, 53.59], [1.84, 11.9, 52.69], [1.87, 7.98, 52.67], [1.85, 1.82, 52.67], [1.89, 5.74, 52.7], [0.24, 10.77, 52.68], [3.47, 9.12, 52.67], [0.25, 2.95, 52.67], [3.49, 4.6, 52.68], [3.54, 10.95, 52.7], [0.16, 8.93, 52.7], [3.56, 2.76, 52.7], [0.18, 4.79, 52.7], [4.98, 11.35, 51.75], [4.91, 5.19, 51.75], [4.9, 8.53, 51.75], [4.99, 2.36, 51.75], [3.99, 9.99, 51.23], [5.9, 3.82, 51.23], [5.89, 9.9, 51.23], [3.99, 3.73, 51.23], [5.34, 0.69, 50.68], [4.56, 6.86, 50.68], [1.47, 0.69, 50.41], [2.26, 6.85, 50.41], [2.82, 3.75, 49.96], [0.9, 9.91, 49.96], [0.9, 3.8, 49.96], [2.82, 9.97, 49.96], [1.84, 2.38, 49.41], [1.88, 8.55, 49.41], [1.88, 5.17, 49.41], [1.84, 11.34, 49.41], [4.96, 5.67, 48.5], [4.93, 1.88, 48.49], [4.96, 8.05, 48.49], [4.93, 11.84, 48.5], [3.27, 4.63, 48.49], [0.45, 2.92, 48.49], [3.27, 9.09, 48.49], [0.45, 10.8, 48.49], [0.48, 4.7, 48.49], [3.24, 2.85, 48.49], [0.48, 9.02, 48.5], [3.24, 10.87, 48.49], [1.88, 5.17, 47.57], [1.85, 11.34, 47.57], [1.85, 2.38, 47.57], [1.88, 8.54, 47.57], [0.9, 3.8, 47.03], [2.82, 9.97, 47.03], [2.82, 3.75, 47.03], [0.9, 9.92, 47.03], [2.25, 6.86, 46.54], [1.47, 0.69, 46.54], [4.55, 6.86, 46.25], [5.34, 0.69, 46.25], [5.91, 9.92, 45.77], [3.98, 3.75, 45.76], [3.98, 9.97, 45.76], [5.91, 3.8, 45.76], [4.93, 8.54, 45.22], [4.96, 2.38, 45.22], [4.96, 11.34, 45.22], [4.93, 5.17, 45.22], [1.87, 11.84, 44.3], [1.85, 8.05, 44.29], [1.88, 1.88, 44.29], [1.85, 5.67, 44.3], [0.19, 10.79, 44.3], [3.54, 9.09, 44.3], [0.19, 2.92, 44.3], [3.54, 4.63, 44.3], [3.57, 10.87, 44.3], [0.15, 9.02, 44.3], [3.57, 2.85, 44.3], [0.16, 4.7, 44.3], [4.96, 11.34, 43.37], [4.93, 5.17, 43.37], [4.93, 8.54, 43.37], [4.96, 2.38, 43.37], [3.99, 9.97, 42.83], [5.9, 3.8, 42.83], [5.9, 9.92, 42.83], [3.98, 3.75, 42.83], [5.34, 0.69, 42.34], [4.55, 6.86, 42.34], [1.47, 0.69, 42.05], [2.25, 6.86, 42.05], [2.82, 3.75, 41.57], [0.9, 9.92, 41.57], [0.9, 3.8, 41.57], [2.82, 9.97, 41.57], [1.84, 2.38, 41.02], [1.88, 8.55, 41.02], [1.88, 5.17, 41.03], [1.85, 11.34, 41.02], [4.96, 5.67, 40.1], [4.93, 1.88, 40.09], [4.96, 8.05, 40.1], [4.93, 11.84, 40.1], [3.27, 4.63, 40.1], [0.45, 2.92, 40.1], [3.27, 9.09, 40.1], [0.45, 10.8, 40.1], [0.48, 4.7, 40.1], [3.24, 2.85, 40.1], [0.48, 9.02, 40.1], [3.24, 10.87, 40.1], [1.88, 5.17, 39.17], [1.85, 11.34, 39.17], [1.85, 2.38, 39.17], [1.88, 8.54, 39.17], [0.9, 3.8, 38.63], [2.82, 9.97, 38.63], [2.82, 3.75, 38.63], [0.9, 9.92, 38.63], [2.25, 6.86, 38.14], [1.47, 0.69, 38.14], [4.55, 6.86, 37.86], [5.34, 0.69, 37.86], [5.91, 9.92, 37.37], [3.98, 3.75, 37.37], [3.98, 9.97, 37.37], [5.91, 3.8, 37.37], [4.93, 8.54, 36.83], [4.96, 2.38, 36.83], [4.96, 11.34, 36.83], [4.93, 5.17, 36.83], [1.87, 11.84, 35.9], [1.85, 8.05, 35.89], [1.88, 1.88, 35.9], [1.85, 5.67, 35.91], [0.19, 10.79, 35.9], [3.54, 9.09, 35.9], [0.19, 2.92, 35.9], [3.54, 4.63, 35.9], [3.57, 10.87, 35.9], [0.15, 9.02, 35.9], [3.57, 2.85, 35.9], [0.16, 4.7, 35.9], [4.96, 11.35, 34.99], [4.93, 5.18, 34.99], [4.93, 8.54, 34.97], [4.96, 2.37, 34.97], [3.99, 9.97, 34.44], [5.9, 3.8, 34.43], [5.9, 9.93, 34.43], [3.99, 3.76, 34.44], [5.33, 0.69, 33.95], [4.57, 6.85, 33.95], [1.47, 0.69, 33.67], [2.25, 6.85, 33.66], [2.82, 3.77, 33.17], [0.89, 9.94, 33.16], [0.89, 3.8, 33.16], [2.82, 9.97, 33.17], [1.85, 2.38, 32.66], [1.87, 8.55, 32.66], [1.86, 5.18, 32.62], [1.85, 11.35, 32.62], [4.96, 5.72, 31.71], [4.94, 1.86, 31.55], [4.95, 8.03, 31.56], [4.95, 11.89, 31.72], [3.28, 4.66, 31.69], [0.45, 2.9, 31.69], [3.28, 9.06, 31.73], [0.44, 10.81, 31.66], [0.46, 4.68, 31.67], [3.26, 2.86, 31.73], [0.47, 9.03, 31.7], [3.27, 10.86, 31.7], [1.88, 5.19, 30.79], [1.85, 11.36, 30.79], [1.86, 2.32, 30.86], [1.89, 8.49, 30.86], [1.01, 3.75, 30.25], [2.74, 9.92, 30.29], [2.74, 3.73, 30.29], [1.02, 9.91, 30.26], [1.68, 6.87, 29.73], [1.65, 0.7, 29.73]], "largest_force_eV_per_A": 0.053}, "notes_on_the_results": {"warnings": ["FeGa₃'s bare levels, and so the dipole, are those of its partly filled plane, and may be far from a real surface's. So may the line-up, where the crystals hardly bond.", "The slab of SiB₃ carries a field, by which its levels are put 0.19 eV higher at the interface than in its middle. The values are less sure for that.", "Alone, the slab of SiB₃ has states deep in its gap, as a face that isn't fully reconstructed does. Its bare levels, the dipole and the work may therefore be far from a real surface's, and so may the line-up where the crystals hardly bond.", "The joined cell has next to no gap in r²SCAN, so the offsets depend on how the states there are filled.", "The joined cell has rearranged, moving an atom of Ga in FeGa₃ by 2.6 Å, and another search could end elsewhere."]}, "run_times": ["structure search with the learned potential PET-MAD and D3 (304 atoms): 1,250 s on 16 vCPUs (AMD EPYC).", "r²SCAN+rVV10 potentials and edges of a bulk crystal in our DFT code, 2 runs (16 to 32 atoms): 7 to 14 s each on 16 vCPUs (AMD EPYC).", "HSE06 band edges of a bulk crystal in our DFT code (16 atoms): 9 s on 60 vCPUs (AMD EPYC).", "HSE06 band edges of a bulk crystal in our DFT code (32 atoms): 16 s on 16 vCPUs (Intel Xeon).", "r²SCAN+rVV10 relaxation of a slab in our DFT code, 7 runs (112 to 304 atoms): 301 to 3,345 s each on 16 vCPUs (AMD EPYC, Intel Xeon).", "r²SCAN+rVV10 single point of a slab in our DFT code, 7 runs (112 to 304 atoms): 70 to 1,001 s each on 16 vCPUs (Intel Xeon)."]}